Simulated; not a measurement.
{"formula": "Y6Si5", "space_group": "Ibam", "property": "phonon-limited electrical resistivity", "method": {"name": "An attempt at harmonic phonons and their coupling to the electrons by linear response in r²SCAN, without spin–orbit coupling", "program": "dft", "known_error": "In our tests, several metals that have been made had an imaginary phonon in PBEsol, and of the 48 that didn't, three had one in r²SCAN."}, "values": {"resistivity_300K_microohm_cm": null}, "structure": {"cell": {"a": 8.696, "b": 19.178, "c": 6.286}, "sites": [["Y", "8g", 0, 0.3022, 0.25], ["Y", "8j", 0.1154, 0.1367, 0], ["Y", "8j", 0.2273, 0.4458, 0], ["Si", "4a", 0, 0, 0.25], ["Si", "8j", 0.0942, 0.5807, 0], ["Si", "8j", 0.1935, 0.7978, 0]], "relaxed_in": "r²SCAN", "starting_structure": "a guess, made by putting other elements into a known structure and scaling its cell"}, "ground_state": {"method": "r²SCAN", "program": "dft", "energy_above_hull_meV_per_atom": 116, "magnetic_order": "none"}, "notes_on_the_results": {"notes": ["No value is given. In r²SCAN it has an imaginary harmonic phonon, of 16.7i meV at q = (0.33, 1, 0) in the reciprocal axes of the cell that is given. The crystal may distort, or be held by its atoms' own motion, or the functional may be wrong. In that phonon, Si has 95% of the atoms' mean square displacement. That displacement is 93% along c. Of the mean square motion between Si and its nearest neighbours (Y and Si), 58% is along the bonds and the rest across them."]}, "run_times": {"this_property": ["r²SCAN single point (22 atoms, 24 k-points): 13 s on 4 vCPUs (Intel Xeon).", "r²SCAN single point (22 atoms, 200 k-points): 20 s on 16 vCPUs (Intel Xeon).", "r²SCAN relaxation (22 atoms, 72 k-points, 2 steps): 13 s on 16 vCPUs (Intel Xeon).", "r²SCAN DFPT electron–phonon coupling with its ground state, Boltzmann resistivity and Eliashberg equations, stopped early after an imaginary phonon (22 atoms, 72 k-points, 9-point q-mesh): 10 min on 60 vCPUs (Intel Xeon).", "Together these used 10 vCPU-hours."]}}